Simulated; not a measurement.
{"reaction": "Ta(CH3)3Cl2 + AlCl3 → Ta(CH3)2Cl3 + Al(CH3)Cl2", "what": "Exchange of ligands in the gas: CH3 on Ta changes places with Cl on the Al of AlCl3.", "about": "One reaction of two uncharged molecules in the gas. The first is a precursor for atomic layer or chemical vapour deposition, a fragment of one or the product of its earlier exchanges, and the other a co-reactant, etchant, by-product or radical that it may meet. Such reactions run where doses overlap, and are only analogues of those on a surface. The reaction was listed by rule, so the same pair may react faster in another way, and its molecules may never have been made. Each is taken as a monomer, though some, such as BH3 and many of Al's, dimerise. Formulas show which atoms are joined, and no multiple bonds.", "method": {"program": "PySCF 2.15.1, in Gaussian basis sets with density fitting. Elements beyond Kr have scalar-relativistic core potentials, and lighter ones no relativity.", "search": "The learned potential OrbMol-v2 searched each molecule's shapes, conformers and spins. It sought the path from random guesses with the bonds half made, and by drawing the free molecules together, and followed each saddle down on both sides. Isomers of one complex are taken to interconvert freely.", "structures": "The lowest few forms of each molecule and the lowest path's saddles were relaxed in ωB97X-D3(BJ), in def2-TZVP with def2-SVP on C and H. So were that path's intermediates, and the reactants' complex and the deepest one where the potential binds them by over 34 kJ/mol, in one whole spin. That functional also gave the harmonic vibrations (by finite differences), the dipoles, the Mayer bond orders and the Hirshfeld charges, whose free atoms are spherical, spin-restricted Hartree–Fock ones.", "energies": "Single points on those structures in def2-TZVPD, with no counterpoise correction. ωB97M-V is the main method, and each molecule has the spin that is lowest in it. Open shells are unrestricted, and so is a singlet saddle, pair's complex or molecule with a partly filled d shell, where ωB97X-D3(BJ) finds that lower. Those states were tested for stability only in that functional, from which the others start. The d⁰ molecules of Cr, Ru and Os were tested too, unless a doubt says otherwise, but are taken as open shells only where all four functionals prefer that by 8 kJ/mol or more, since exact exchange favours it. Other singlet molecules are restricted and untested. r²SCAN has no exact exchange, and usually puts barriers too low. Spin–orbit coupling is left out, but for the levels of free O, OH and halogen atoms, which are from separate first-order PBE0 runs in our DFT code.", "CCSD(T)": "On restricted Hartree–Fock orbitals with a frozen core, in def2-TZVPP, plus MP2's change on going to def2-QZVPP. It isn't extrapolated to a complete basis. Transition metals' outer s and p shells, and the d shells of Ga to Br and In to I, are correlated in these valence bases with no counterpoise correction, which overbinds their saddles and complexes (by up to 26 kJ/mol, or 39%, in a few tests in MP2).", "thermal_terms": "Ideal gases at 1 bar, of rigid rotors with unscaled harmonic vibrations, each in one conformer. The entropy of modes under about 100 cm⁻¹ is damped by Grimme's formula. All the methods share these terms.", "rates": "Transition-state theory from the free reactants over each saddle, with Eckart's tunnelling. That is in series with their meeting, as hard spheres 5 Å across, and with the products' parting, by detailed balance with such a meeting (or for a single product, with its falling apart at kT/h). They're forward rates, in the limit of high pressure, with any complex in a steady state. An error of 10 kJ/mol changes one eightfold at 300 °C. The shared entropies' error can be tenfold too, and isn't in the spread."}, "known_errors": ["Against measurements on small molecules, ωB97M-V missed three of our five marks. Its reaction enthalpies are off by 7 kJ/mol on average (8%) in 27 cases with no transition metal, which passed, and by 20 (24%) in 14 with one, which missed. Its 16 rates of abstraction are off threefold on average, which passed. Its 12 other rates are off twentyfold, and their changes between like cases by 106%, which missed. The worst are its only two of transition metals: Ti(NMe2)4 with NH3 is ten million times too slow, for no known reason, and Fe(CO)4 with H2, which changes spin, 20,000 times too fast. Its 20 activation energies are off by 7 kJ/mol (42%), which missed. In that order CCSD(T), which lacks that Ti case, is off by 6%, 16%, elevenfold, eightfold and 21%. Four more cases have no calculated rate. Nearly all the rates are of silanes and germanes, and none is of Mo, W, Ru, Rh or Ir, nor of an exchange between centres, a silylation, an addition to an oxo or a transfer of O.", "In 47 random cases with a rate, most of them small, a separate search from other random starts gave one over ten times higher in 1 (2%), by 300,000 times, and over ten times lower in 2.", "DFT refines only the potential's lowest saddle for a stage, unless that fails. "], "molecules": {"Ta(CH3)3Cl2": {"spin": "singlet", "reacting_bonds": ["Ta–C 2.14 Å, order 1.10"], "charges_e": ["Ta +0.68"], "dipole_D": 0.05, "symmetry_number": 6}, "AlCl3": {"spin": "singlet", "reacting_bonds": ["Al–Cl 2.07 Å, order 1.27"], "charges_e": ["Al +0.54"], "dipole_D": 0.0, "symmetry_number": 6}, "Ta(CH3)2Cl3": {"spin": "singlet", "reacting_bonds": ["Ta–Cl 2.32 Å, order 1.13"], "charges_e": ["Ta +0.65"], "dipole_D": 1.41, "symmetry_number": 2}, "Al(CH3)Cl2": {"spin": "singlet", "reacting_bonds": ["Al–C 1.93 Å, order 1.13"], "charges_e": ["Al +0.56"], "dipole_D": 2.13, "symmetry_number": 2}}, "reaction_enthalpy_at_298_K_kJ_mol": {"ωB97M-V": -15.9, "PW6B95-D3(BJ)": -19.7, "PBE0-D3(BJ)": -18.9, "r²SCAN-D4": -17.9, "CCSD(T)": -13.8, "range": "5.9 kJ/mol, 34% of their mean size", "signs": "agree"}, "of_which_zero_point_kJ_mol": 1.9, "reaction_entropy_at_298_K_J_mol_K": 17.2, "ωB97M-V_reaction_free_energy_at_1_bar_kJ_mol": {"100 °C": -22.4, "200 °C": -24.2, "300 °C": -26.0, "400 °C": -27.9}, "paths": [{"whole_spin": "singlet", "tries": 64, "path": "The lowest found. A lower one may exist.", "stages": [{"no_barrier": "On the potential the free reactants can fall together into the products' complex with no barrier. ωB97X-D3(BJ) single points at 22 places on that approach, from +2 to -71 kJ/mol over those molecules in their lowest spins, show none over 4 kJ/mol, though one between two of them wouldn't show, and that functional and basis tend to bind more than ωB97M-V does."}], "lowest_complexes_found": [{"what": "the products' complex", "enthalpy_over_the_free_reactants_at_298_K_kJ_mol": {"ωB97M-V": -83.6, "PW6B95-D3(BJ)": -86.2, "PBE0-D3(BJ)": -83.1, "r²SCAN-D4": -78.1, "range": "8.1 kJ/mol, 10% of their mean size", "signs": "agree"}, "entropy_at_298_K_J_mol_K": -159.5, "parting": ["Ta–C 4.69 Å, order 0.00", "Al–Cl 4.41 Å, order 0.00"], "forming": ["Ta–Cl 2.29 Å, order 1.24", "Al–C 1.93 Å, order 1.15"], "other_bonds_between_the_two": ["Ta–Cl 2.72 Å, order 0.39", "Cl–Al 2.29 Å, order 0.64"], "charge_on_the_first_reactants_atoms_e": 0.09}, {"what": "the reactants' complex", "enthalpy_over_the_free_reactants_at_298_K_kJ_mol": {"ωB97M-V": -74.7, "PW6B95-D3(BJ)": -77.9, "PBE0-D3(BJ)": -71.9, "r²SCAN-D4": -65.6, "range": "12.3 kJ/mol, 17% of their mean size", "signs": "agree"}, "entropy_at_298_K_J_mol_K": -181.1, "parting": ["Ta–C 2.15 Å, order 1.17", "Al–Cl 2.18 Å, order 0.88"], "forming": ["Ta–Cl 2.80 Å, order 0.35", "Al–C 3.55 Å, order 0.00"], "other_bonds_between_the_two": ["Cl–Al 2.25 Å, order 0.70"], "charge_on_the_first_reactants_atoms_e": 0.18}]}], "rates": {"no_saddle": "The methods enter only by the reaction's free energy, so their agreement says nothing of the rate's error.", "°C": [100, 200, 300, 400], "log10_rate_constant_cm3_per_molecule_and_s": {"hard spheres": [-9.6, -9.6, -9.5, -9.5]}, "ωB97M-V_log10_chance_per_collision": [0.0, 0.0, 0.0, 0.0], "ωB97M-V_limited_at_300_°C_by": "the reactants' meeting, so this is only a ceiling, and the need to line up can make the real rate far lower"}, "run_times": ["search over shapes, conformers and spins, with the learned potential OrbMol-v2, 4 runs (4 to 15 atoms): 13 to 43 s each on 4 vCPUs (AMD EPYC).", "ωB97X-D3(BJ) relaxations and vibrations, and single points in four functionals, in PySCF, 2 runs (12 to 15 atoms): 528 to 556 s each on 8 vCPUs (AMD EPYC).", "ωB97X-D3(BJ) relaxations and vibrations, and single points in four functionals, in PySCF, 2 runs (4 to 7 atoms): 68 to 96 s each on 4 vCPUs (AMD EPYC).", "search for a reaction's path, with the learned potential OrbMol-v2 (19 atoms): 684 s on 16 vCPUs (AMD EPYC).", "ωB97X-D3(BJ) single points along a path, in PySCF (19 atoms): 565 s on 16 vCPUs (AMD EPYC).", "ωB97X-D3(BJ) relaxation of a complex, its vibrations, and single points in four functionals, in PySCF, 2 runs (19 atoms): 2,866 to 2,949 s each on 16 vCPUs (AMD EPYC).", "CCSD(T) in a triple-zeta basis, and MP2 in that and a quadruple-zeta one, in PySCF, 2 runs (12 to 15 atoms): 1,917 to 2,307 s each on 16 vCPUs (AMD EPYC).", "CCSD(T) in a triple-zeta basis, and MP2 in that and a quadruple-zeta one, in PySCF (4 atoms): 81 s on 4 vCPUs (AMD EPYC).", "CCSD(T) in a triple-zeta basis, and MP2 in that and a quadruple-zeta one, in PySCF (7 atoms): 114 s on 8 vCPUs (AMD EPYC)."]}